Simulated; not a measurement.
{"formula": "Gd2O2(CN2)", "space_group": "P6_3/mmc", "property": "band gap", "method": {"name": "HSE06, without phonons or spin–orbit coupling", "program": "dft", "known_error": "In our tests on crystals other than halides to which it gave 4 to 6 eV, HSE06 missed 14 measured band gaps by 0.4 eV on average, nearly always too narrow, and 28 edges of absorption by as much, either way."}, "notes": ["Whether the gap is direct is judged in the zone of the magnetic cell, which is twice as large as the crystal's primitive cell and folds its bands.", "HSE06 with spin–orbit coupling isn't set up here for magnets.", "The remaining notes are on the crystal's structure and ground state.", "r²SCAN can choose the wrong magnetic order, or give one to a crystal that really has none."], "values": {"band_gap_eV": 5.09, "gap_type": "direct", "least_direct_gap_eV": 5.09, "band_gap_with_spin_orbit_eV": null}, "structure": {"cell": {"a": 3.778, "c": 16.463}, "sites": [["Gd", "4f", "1/3", "2/3", 0.0894], ["C", "2b", 0, 0, 0.25], ["O", "4f", "1/3", "2/3", 0.5514], ["N", "4e", 0, 0, 0.1754]], "relaxed_in": "r²SCAN", "starting_structure": "a guess, made by putting other elements into another crystal's structure, and relaxing or resizing it with learned potentials"}, "ground_state": {"method": "r²SCAN", "program": "dft", "energy_above_hull_meV_per_atom": 0, "band_gap_eV": 4.1, "magnetic_order": "antiferromagnetic"}, "run_times": {"this_property": ["HSE06 single point with band energies (28 atoms, 18 k-points, bands at 9 k-points, spin-polarised): 1.7 min on 16 vCPUs (Intel Xeon)."]}}